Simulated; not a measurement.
{"subject": "a clean grain boundary", "material": "RuAl (CsCl type)", "boundary": "Σ75 (7-51)[11-2] symmetric tilt boundary", "method": "Plane-wave PAW DFT in our DFT code, at 0 K, without vibrations or spin–orbit coupling. The cell is a periodic bicrystal of 140 atoms, with two equivalent boundaries about 12 Å apart. r²SCAN relaxed its atoms (to 0.01 eV/Å, from a shaken start in place of the program's test for saddles) and its third vector, with the other two held at r²SCAN's bulk lattice. The boundary's energy is the bicrystal's excess over the perfect crystal, on the same k-points in the plane. The work of separation is the energy to part one boundary into two faces in the same repeat, so it has no plastic work and no larger reconstruction. The faces are as the cut leaves them, and may keep part of the boundary. r²SCAN relaxed the faces on a coarser mesh, and their energy is on the bicrystal's. The values in PBEsol and RPBE are single points on r²SCAN's structures, scaled evenly to each method's own bulk volume. The bicrystal's mesh has 40 k-points, a Gaussian smearing of 0.15 eV is extrapolated to none, and the smooth cutoff's middle is 450 eV in r²SCAN, 450 eV in PBEsol and 450 eV in RPBE. The search for lower electronic states was on for these energies.", "search": "Potentials only proposed the structures. 1,222 trials, many with annealing, varied the grains' slide and the boundary's number of atoms, in one coincidence cell alone, at the crystal's own composition. Most ran on the learned potential NEP89, and the learned potential PET-MAD ranked the best. The first two searches, which were independent, ended on the same energy. r²SCAN relaxed 4 candidates, and this is the lowest that ended soundly, or the simplest within 0.003 J/m² plus 0.7% of it. The cut is the weakest that the potential found among 123 flat and wavy ones.", "lab_check": "Our energies of conducting compounds' boundaries have no lab check, as we found no usable measurement.", "our_tests": "These are of samples from all our crystals. Of 62 boundaries searched again, about three times as long and from other seeds, 4 fell by 3 to 5% in energy and no other by over 1%. In 30, grains 1.7 times as thick changed the energy by 1.3% on average (at most 6.5%), and the excess volume by 0.03 Å (10% of its mean). Relaxing 13 again, with no symmetry and the program's own tolerances and test for saddles, left 12 within 0.5%, while one grain of the other transformed. On six, VASP's r²SCAN was within 3% of our DFT code's in the work of separation, and in the energy within 4%, or 0.003 J/m² for a twin of 0.02.", "doubts": ["Its work of separation is an upper bound, as a larger repeat or a further search may find a weaker cut.", "Some of these results are doubtful; see the notes after them."], "geometry": {"relation": "The upper grain is the lower one turned by 180° about the boundary's normal.", "disorientation_deg": 23.1, "lower_grain's_directions": {"x": "[11-2]", "y": "[354]"}, "r²SCAN_lattice_constants_A": [2.983, 2.983, 2.983], "in_series": ["symmetric tilt about [11-2], at 23.1° (the tilt angle, which is 0° on (1-10))"]}, "boundary_energy_J_m2": {"r²SCAN": 1.726, "PBEsol": 1.726, "RPBE": 1.537}, "work_of_separation_J_m2": {"r²SCAN": 3.55, "PBEsol": 3.82, "RPBE": 3.0}, "agreement": "The methods agree on the sign of the boundary's energy, and span 11% of r²SCAN's value. The methods agree on the sign of the work of separation, and span 23% of r²SCAN's value.", "r²SCAN_form": {"about": "A bond joins unlike atoms within 3.23 Å, so any between like atoms go uncounted. An atom is disturbed if its nearest shells, of twelve or more atoms, lie, as a root mean square, over a tenth of the shortest bond from their places in either grain. A hole's radius is the distance from its middle to the nearest nucleus. Counts are for one boundary.", "excess_volume_A3_per_A2": 0.32, "repeat_in_coincidence_cells": 1, "repeat's_area_A2": 77.1, "the_boundary's_plane_is": "a mirror", "disturbed_atoms_per_nm2": 37.6, "net_bonds_missing_per_nm2": 7.8, "bonds_cut_in_separation_per_nm2": 28.5, "shortest_distances_A": {"bicrystal": {"Al–Al": 2.68, "Al–Ru": 2.34, "Ru–Ru": 2.39}, "bulk": {"Al–Al": 2.98, "Al–Ru": 2.58, "Ru–Ru": 2.98}}, "roomiest_hole's_radius_A": {"bicrystal": 2.27, "bulk": 1.67}}, "r²SCAN_sites": {"about": "The 12 most disturbed of the boundary's unlike sites, and then the bulk's.", "columns": ["element", "height_over_the_boundary_A", "in_each_repeat", "bonds", "shortest_bond_A", "mean_bond_A", "voronoi_volume_A3", "bader_charge_e", "moment_muB"], "rows": [["Al", 0.0, 1, 6, 2.34, 2.4, 12.2, 2.07, 0.0], ["Ru", 1.19, 2, 6, 2.54, 2.69, 14.2, -1.18, 0.0], ["Al", 0.0, 1, 10, 2.53, 2.85, 16.2, 1.79, 0.0], ["Ru", 0.0, 1, 9, 2.53, 2.81, 16.1, -1.88, 0.0], ["Ru", 0.0, 1, 7, 2.47, 2.52, 12.8, -2.18, -0.17], ["Al", 1.35, 2, 6, 2.45, 2.6, 14.7, 1.86, 0.0], ["Al", 0.0, 1, 7, 2.48, 2.52, 13.2, 2.09, 0.0], ["Ru", 1.43, 2, 7, 2.38, 2.62, 14.1, -1.66, -0.04], ["Al", 0.0, 1, 9, 2.52, 2.71, 14.8, 1.91, 0.0], ["Al", 1.71, 2, 7, 2.47, 2.55, 14.5, 2.04, 0.0], ["Al", 0.0, 1, 8, 2.53, 2.63, 13.9, 1.96, 0.0], ["Ru", 0.0, 1, 8, 2.53, 2.62, 14.2, -2.22, -0.01], ["Ru", "bulk", null, 8, 2.58, 2.58, 13.3, -2.12, 0.0], ["Al", "bulk", null, 8, 2.58, 2.58, 13.3, 2.12, 0.0]]}, "r²SCAN_other_forms": [{"repeat_in_coincidence_cells": 1, "boundary_energy_J_m2": 1.758, "excess_volume_A3_per_A2": 0.36}, {"repeat_in_coincidence_cells": 1, "boundary_energy_J_m2": 1.762, "excess_volume_A3_per_A2": 0.35}], "r²SCAN_structure": {"about": "The relaxed bicrystal, in Cartesian Å. One boundary lies at z = 12.37, and the other at about 0.", "cell": [[7.307, 0.0, 0.0], [3.653, 10.547, 0.0], [0.0, 0.0, 24.748]], "atoms": ["Al 7.44 9.24 0.00", "Al 1.28 0.42 0.00", "Al 6.10 2.18 0.00", "Al 3.67 3.67 0.00", "Al 8.43 5.52 0.00", "Ru 9.78 10.11 0.00", "Ru 3.70 1.15 0.00", "Ru 1.21 2.95 0.00", "Ru 5.99 4.86 0.00", "Ru 3.52 6.15 1.19", "Al 6.11 7.12 1.35", "Ru 8.70 7.81 1.43", "Al 3.69 8.80 1.71", "Ru 6.05 9.68 1.83", "Ru 7.28 0.89 2.06", "Al 4.83 0.04 2.06", "Al 2.43 1.78 2.13", "Ru 4.86 2.62 2.25", "Al 7.31 3.43 2.33", "Ru 2.46 4.38 2.46", "Al 5.01 5.04 2.93", "Ru 7.41 5.88 3.02", "Ru 4.89 7.55 3.46", "Al 2.45 6.81 3.49", "Al 7.33 8.42 3.66", "Ru 9.74 9.31 3.85", "Al 4.86 10.13 4.01", "Ru 3.62 0.46 4.14", "Al 6.06 1.32 4.27", "Ru 1.22 2.16 4.37", "Al 3.67 3.00 4.51", "Ru 6.14 3.81 4.76", "Al 8.56 4.65 4.94", "Ru 3.68 5.47 5.17", "Al 6.10 6.32 5.33", "Ru 8.50 7.17 5.58", "Al 3.65 8.02 5.72", "Ru 6.10 8.84 5.87", "Al 8.53 9.70 6.04", "Ru 0.00 0.00 6.19", "Al 2.43 0.84 6.34", "Ru 4.86 1.71 6.50", "Al 7.31 2.53 6.65", "Ru 2.46 3.38 6.79", "Al 4.86 4.23 7.05", "Ru 7.28 5.07 7.20", "Al 2.40 5.90 7.43", "Ru 4.82 6.74 7.61", "Al 7.29 7.55 7.86", "Ru 9.74 8.39 8.00", "Al 4.90 9.23 8.10", "Ru 7.34 10.09 8.23", "Al 6.10 0.42 8.37", "Ru 1.22 1.24 8.53", "Al 3.63 2.12 8.71", "Al 8.51 3.74 8.89", "Ru 6.07 3.00 8.91", "Ru 3.55 4.67 9.36", "Al 5.95 5.51 9.45", "Ru 8.50 6.17 9.91", "Al 3.65 7.11 10.05", "Ru 6.10 7.93 10.13", "Al 8.53 8.77 10.24", "Al 6.13 10.51 10.31", "Ru 3.68 9.66 10.31", "Ru 4.91 0.86 10.54", "Al 7.27 1.74 10.66", "Ru 2.26 2.73 10.94", "Al 4.85 3.43 11.02", "Ru 7.44 4.40 11.18", "Al 3.52 1.31 12.37", "Al 9.68 10.13 12.37", "Al 4.86 8.36 12.37", "Al 7.29 6.87 12.37", "Al 2.53 5.02 12.37", "Ru 1.18 0.43 12.37", "Ru 7.26 9.39 12.37", "Ru 9.75 7.60 12.37", "Ru 4.97 5.69 12.37", "Ru 7.44 4.40 13.57", "Al 4.85 3.43 13.72", "Ru 2.26 2.73 13.81", "Al 7.27 1.74 14.08", "Ru 4.91 0.86 14.21", "Ru 3.68 9.66 14.43", "Al 6.13 10.51 14.44", "Al 8.53 8.77 14.51", "Ru 6.10 7.93 14.62", "Al 3.65 7.11 14.70", "Ru 8.50 6.17 14.84", "Al 5.95 5.51 15.30", "Ru 3.55 4.67 15.39", "Ru 6.07 3.00 15.84", "Al 8.51 3.74 15.86", "Al 3.63 2.12 16.04", "Ru 1.22 1.24 16.22", "Al 6.10 0.42 16.38", "Ru 7.34 10.09 16.52", "Al 4.90 9.23 16.65", "Ru 9.74 8.39 16.75", "Al 7.29 7.55 16.89", "Ru 4.82 6.74 17.14", "Al 2.40 5.90 17.32", "Ru 7.28 5.07 17.55", "Al 4.86 4.23 17.70", "Ru 2.46 3.38 17.95", "Al 7.31 2.53 18.10", "Ru 4.86 1.71 18.25", "Al 2.43 0.84 18.41", "Ru 0.00 0.00 18.56", "Al 8.53 9.70 18.71", "Ru 6.10 8.84 18.88", "Al 3.65 8.02 19.02", "Ru 8.50 7.17 19.17", "Al 6.10 6.32 19.42", "Ru 3.68 5.47 19.58", "Al 8.56 4.65 19.81", "Ru 6.14 3.81 19.99", "Al 3.67 3.00 20.23", "Ru 1.22 2.16 20.37", "Al 6.06 1.32 20.47", "Ru 3.62 0.46 20.61", "Al 4.86 10.13 20.74", "Ru 9.74 9.31 20.90", "Al 7.33 8.42 21.09", "Al 2.45 6.81 21.26", "Ru 4.89 7.55 21.28", "Ru 7.41 5.88 21.73", "Al 5.01 5.04 21.82", "Ru 2.46 4.38 22.29", "Al 7.31 3.43 22.42", "Ru 4.86 2.62 22.50", "Al 2.43 1.78 22.61", "Al 4.83 0.04 22.68", "Ru 7.28 0.89 22.69", "Ru 6.05 9.68 22.91", "Al 3.69 8.80 23.04", "Ru 8.70 7.81 23.31", "Al 6.11 7.12 23.40", "Ru 3.52 6.15 23.55"]}, "notes_on_the_results": {"doubts": ["The grains are distorted even in their middles (an atom's neighbours lie up to 0.14 Å from their places), so the two boundaries interact. ", "Its other forms may differ from it only in their grains' thickness.", "In r²SCAN the bicrystal is spin-polarised.", "In r²SCAN, PBEsol and RPBE the cleaved cell is spin-polarised."]}, "run_times": ["search for the boundary's low forms, on the learned potential NEP89 (in LAMMPS) and the learned potential PET-MAD, 2 runs: 1,031 to 1,244 s each on 16 vCPUs (AMD EPYC).", "r²SCAN relaxation of the bulk, in our DFT code (2 atoms): 21 s on 16 vCPUs (AMD EPYC).", "r²SCAN relaxation of one form of the boundary, with single points of it and of the perfect crystal, in our DFT code, 4 runs (140 to 144 atoms): 182 to 480 s each on 32 vCPUs (AMD EPYC, Intel Xeon).", "r²SCAN single points of the bicrystal and the perfect crystal, in our DFT code, 3 runs (140 to 144 atoms): 1,444 to 2,183 s each on 32 vCPUs (Intel Xeon).", "search for the weakest cut, on the learned potential PET-MAD (140 atoms): 121 s on 16 vCPUs (AMD EPYC).", "r²SCAN relaxation and single point of the cleaved cell, in our DFT code (140 atoms): 7,320 s on 32 vCPUs (Intel Xeon).", "PBEsol relaxation of the bulk, in our DFT code (2 atoms): 11 s on 16 vCPUs (AMD EPYC).", "PBEsol single points of the bicrystal and the perfect crystal, in our DFT code (140 atoms): 445 s on 32 vCPUs (AMD EPYC).", "PBEsol single point of the cleaved cell, in our DFT code (140 atoms): 844 s on 32 vCPUs (Intel Xeon).", "RPBE relaxation of the bulk, in our DFT code (2 atoms): 16 s on 16 vCPUs (AMD EPYC).", "RPBE single points of the bicrystal and the perfect crystal, in our DFT code (140 atoms): 342 s on 32 vCPUs (Intel Xeon).", "RPBE single point of the cleaved cell, in our DFT code (140 atoms): 903 s on 32 vCPUs (AMD EPYC)."]}